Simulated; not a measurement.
{"series": "Adsorption of the compounds MF6 on bare AlN(10-10)", "what_changes": "the central atom M", "about": "These values are gathered from the members' own records, and the series may have further members that aren't given here. A pair of members is compared in the methods that have both. The methods disagree on it if two put it in opposite orders, each by more than any stated margin, and it's otherwise too close to tell if one is within that margin. Signs are counted likewise. A percentage is null where the mean size is within the margin. Agreement between methods doesn't show that they're right.", "quantities": [{"quantity": "adsorption energy, in eV", "methods_and_checks": ["Plane-wave PAW DFT, with one adsorbate in a periodic slab's cell. A learned potential proposed the poses, r²SCAN+rVV10 relaxed the best, and the other functionals took its lowest structure, which they relaxed again on metals and left as it was elsewhere, so another form may be lower in them. Each value is for the lowest structure found in which the adsorbate stays whole, counted from the clean slab and the free adsorbate, and is negative for binding. A member that reacted in every start, or in effect in its lowest structure, is missing. Reactions weren't searched for and no barrier was calculated, so a member with no remark on a lower product may be only metastable too. Members can also differ in their cell, as each one's coverage shows, and unlike surfaces in their slab's thickness and in how fully they're ended."], "members": [{"member": "SF6", "note": "1.1 per nm²; F bonded to the surface's Al at 2.13 Å; the search also met a lower product of a reaction, at -5.55 eV in r²SCAN+rVV10; its class is unchecked against measurements", "r²SCAN+rVV10": -0.42, "rev-vdW-DF2": -0.29, "RPBE-D3": -0.26, "HSE06-D3": -0.38, "ωB97M-V": -0.41}, {"member": "MoF6", "note": "1.1 per nm²; F bonded to the surface's Al at 1.76 Å; the search also met a lower product of a reaction, at -7.34 eV in r²SCAN+rVV10; its class is unchecked against measurements", "r²SCAN+rVV10": -2.97, "rev-vdW-DF2": -2.24, "RPBE-D3": -2.35, "HSE06-D3": -3.29, "ωB97M-V": -3.34}, {"member": "WF6", "note": "1.1 per nm²; W bonded to the surface's N at 1.86 Å, with 2 W–F bonds much stretched; the search also met a lower product of a reaction, at -6.84 eV in r²SCAN+rVV10; its class is unchecked against measurements; its own record has a doubt", "r²SCAN+rVV10": -4.04, "rev-vdW-DF2": -3.51, "RPBE-D3": -3.26, "HSE06-D3": -4.01, "ωB97M-V": -4.04}], "agreement": {"margin": 0.05, "all methods": {"on_each_member's_sign": {"agree": 3, "disagree": 0}, "on_each_pair's_order": {"agree": 3, "disagree": 0}}, "rev-vdW-DF2 against r²SCAN+rVV10": {"on_each_member's_sign": {"agree": 3, "disagree": 0}, "on_each_pair's_order": {"agree": 3, "disagree": 0}, "mean_difference": 0.463, "mean_absolute_difference_as_percent_of_the_mean_size": 18.7, "mean_absolute_difference_in_changes_between_members_as_percent_of_their_mean_size": 16.6}, "RPBE-D3 against r²SCAN+rVV10": {"on_each_member's_sign": {"agree": 3, "disagree": 0}, "on_each_pair's_order": {"agree": 3, "disagree": 0}, "mean_difference": 0.52, "mean_absolute_difference_as_percent_of_the_mean_size": 21.0, "mean_absolute_difference_in_changes_between_members_as_percent_of_their_mean_size": 17.1}, "HSE06-D3 against r²SCAN+rVV10": {"on_each_member's_sign": {"agree": 3, "disagree": 0}, "on_each_pair's_order": {"agree": 3, "disagree": 0}, "mean_difference": -0.0833, "mean_absolute_difference_as_percent_of_the_mean_size": 5.2, "mean_absolute_difference_in_changes_between_members_as_percent_of_their_mean_size": 9.9}, "ωB97M-V against r²SCAN+rVV10": {"on_each_member's_sign": {"agree": 3, "disagree": 0}, "on_each_pair's_order": {"agree": 3, "disagree": 0}, "mean_difference": -0.12, "mean_absolute_difference_as_percent_of_the_mean_size": 5.1, "mean_absolute_difference_in_changes_between_members_as_percent_of_their_mean_size": 10.5}}}]}